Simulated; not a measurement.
{"property": "segregation of a dopant, solute or vacancy to a planar fault", "host": "InAs", "host_structure": "zinc-blende", "fault": "intrinsic stacking fault on (1 1 1)", "guest": "Si on a site of As, at a charge of −1", "series": ["Guests on sites of As at the intrinsic stacking fault on (1 1 1) in zinc-blende InAs"], "definition": "A segregation energy is that of the cell with the guest at a site, less that with it at the reference, 13.7 Å from the fault's middle. A negative one means that the fault binds the guest. The cell has a uniform background of opposite charge, and no free carriers. The record is for this charge alone, which needn't be the stable one. The fault is polar: in r²SCAN an electron's potential energy steps by +0.029 eV across it, as the height rises towards the cation face. So a negative guest lies 0.029 eV higher anywhere above the fault, until free carriers screen the step. Its energies are shifted to count from the crystal on the other side, with the repeated cell's own field taken out. Every method takes r²SCAN's step, so they agree more than they otherwise would. ", "method": "r²SCAN in VASP 6.6.1, with plane waves and PAW, in a fixed periodic cell of 192 sites, in which the faults lie 28 Å apart and the guest 15.0 Å from its images. The learned potential PET-MAD, which knows no charge, relaxed 20 starts, with the guest or its neighbours pushed off each site. r²SCAN relaxed every atom, from each ideal site, shaken and without symmetry. It took the PAW files As, In and Si, and our own optimiser moved the atoms. Any Bader charges are critic2's, on VASP's grid, and any moments are within the PAW spheres. The plane waves had a cutoff of 350 eV, with Gaussian smearing of 0.01 eV, and energies are taken to zero width. The k-mesh was 2×2×1, shifted off Γ. Each final structure was run with and without spin, unless it had closed shells and a gap of over 0.4 eV, and the lower state kept. HSE06 and PBEsol repeated the main sites as single points on r²SCAN's structures, at 350 and 350 eV. The structures were scaled by 0.999 for PBEsol, which brings the pure host to that functional's own volume. HSE06 began from r²SCAN's spin, at the one k-point (¼, ¼, ¼) and with a coarser grid for the orbitals, and its energies add r²SCAN's change from those to its own mesh and grid. There is no spin–orbit coupling, and no vibration or temperature. Neighbours are listed out to 3.24 Å, or to 1.22 times the nearest one's distance if that is more. The clean fault's and the perfect crystal's values are from smaller cells, with their own meshes and cutoffs. VASP's warning BRMIX is harmless where it comes from starting a charged cell with neutral atoms' densities.", "known_errors": "No segregation energy has been checked against a measurement. Wider or longer cells moved ten guests' energies by 0.003 eV (3%) on average, and at most by 0.019. A search with about three times the starts, and harder shakes, changed one of 32 cases drawn at random by over 0.01 eV: an interstitial H, by 0.08. None of those guests had a lone pair. Any checks and tests that are quoted were made in another program, our DFT code, on like cells. On 33 cases in semiconductors, the two programs' segregation energies differed on average by 0.005 eV (2%) in r²SCAN and 0.004 (2%) in HSE06, and at most by 0.04 of 1.5 eV.", "segregation_energy_on_the_site_nearest_the_fault's_middle_eV": {"r2SCAN": 0.031, "HSE06": 0.029, "PBEsol": 0.03}, "agreement": "The methods agree on the sign. They span 0.002, or 7% of their mean size.", "lowest_site_near_the_fault": {"height_ang": -3.99, "segregation_energy_eV": {"r2SCAN": 0.008, "HSE06": 0.006, "PBEsol": 0.008}}, "sites": [{"height_ang": -0.44, "segregation_energy_eV": {"r2SCAN": 0.031, "HSE06": 0.029, "PBEsol": 0.03}, "r2SCAN": {"without_the_guest": {"stacking": "hexagonal", "neighbours_ang": "3 In at 2.656, 1 In at 2.663"}, "neighbours_ang": "3 In at 2.572, 1 In at 2.579", "move_off_the_site_ang": 0.0, "bader_charge_e": -0.4, "gap_on_a_mesh_that_misses_the_band_edges_eV": 1.12}}, {"height_ang": 3.11, "segregation_energy_eV": {"r2SCAN": 0.037, "HSE06": 0.037, "PBEsol": 0.036}, "r2SCAN": {"without_the_guest": {"stacking": "hexagonal", "neighbours_ang": "3 In at 2.654, 1 In at 2.662"}, "neighbours_ang": "3 In at 2.570, 1 In at 2.580", "move_off_the_site_ang": 0.0, "bader_charge_e": -0.4, "gap_on_a_mesh_that_misses_the_band_edges_eV": 1.12}}, {"height_ang": -3.99, "segregation_energy_eV": {"r2SCAN": 0.008, "HSE06": 0.006, "PBEsol": 0.008}, "r2SCAN": {"without_the_guest": {"stacking": "cubic", "neighbours_ang": "4 In at 2.656"}, "neighbours_ang": "4 In at 2.571", "move_off_the_site_ang": 0.0, "bader_charge_e": -0.4, "gap_on_a_mesh_that_misses_the_band_edges_eV": 1.15}}, {"height_ang": -11.07, "segregation_energy_eV": {"r2SCAN": 0.0}, "r2SCAN": {"without_the_guest": {"stacking": "cubic", "neighbours_ang": "4 In at 2.654"}, "neighbours_ang": "4 In at 2.571", "move_off_the_site_ang": 0.0, "bader_charge_e": -0.4, "gap_on_a_mesh_that_misses_the_band_edges_eV": 1.22}}, {"height_ang": 13.72, "role": "the reference", "stands_at_eV": 0.028, "r2SCAN": {"without_the_guest": {"stacking": "cubic", "neighbours_ang": "4 In at 2.654"}, "neighbours_ang": "4 In at 2.571", "move_off_the_site_ang": 0.0, "bader_charge_e": -0.4, "gap_on_a_mesh_that_misses_the_band_edges_eV": 1.2}}], "clean_fault_r2SCAN": {"energy_mJ_per_m2": 27.8, "expansion_along_the_normal_ang": 0.015, "volume_for_each_site_ang3": 28.82}, "perfect_crystal_r2SCAN": {"space_group": "F-43m (216)", "unstrained_cell_to_which_the_indices_refer": {"a_ang": 6.131, "b_ang": 6.131, "c_ang": 6.131, "alpha": 90.0, "beta": 90.0, "gamma": 90.0}, "bulk_modulus_at_fixed_shape_and_sites_GPa": 59, "unstrained_gap_on_its_own_denser_mesh_eV": 0.04}, "structures_r2SCAN": {"about": "The atoms are those nearest the guest, in Å from it, with z along the fault's normal.", "cell_ang": [[13.006, -7.509, 0.0], [0.0, 15.018, 0.0], [0.0, 0.0, 28.333]], "at_a_height_of_-0.44_ang": ["Si 0.000 0.000 0.000", "In 2.098 1.212 0.861", "In -0.001 -2.424 0.860", "In -2.100 1.211 0.861", "In 0.001 0.001 -2.579", "As 2.183 3.746 0.011", "As 4.335 0.018 0.011", "As 2.152 -3.763 0.010", "As -2.183 3.745 0.011", "As -2.153 -3.764 0.010", "As -4.336 0.018 0.011", "As 2.173 1.256 3.544", "As -0.001 -2.511 3.544", "As -2.176 1.256 3.544", "As 0.001 -2.488 -3.562", "As -2.155 1.245 -3.562", "As 2.157 1.245 -3.562", "In -0.001 0.000 4.413"], "at_the_reference": ["Si 0.000 0.000 0.000", "In -2.100 -1.212 0.852", "In 0.002 2.425 0.852", "In 2.101 -1.211 0.852", "In 0.000 0.000 -2.572", "As -2.180 -1.258 3.528", "As 2.156 1.245 -3.548", "As 0.001 2.518 3.528", "As 2.181 -1.258 3.528", "As 2.181 -3.746 0.010", "As -2.154 3.761 0.010", "As 0.000 -2.490 -3.549", "As -2.180 -3.747 0.010", "As -2.156 1.245 -3.549", "As -4.335 -0.014 0.010", "As 2.156 3.762 0.009", "As 4.336 -0.015 0.009"]}, "run_times": ["r²SCAN relaxation of the perfect crystal, in VASP (2 atoms): 139 s on 16 vCPUs (AMD EPYC).", "r²SCAN relaxation of a fault, with single points of it and of the perfect crystal, in VASP, 2 runs (16 to 28 atoms): 176 to 426 s each on 32 vCPUs (AMD EPYC).", "a search of a guest's sites and forms on the learned potential PET-MAD (192 atoms): 91 s on 16 vCPUs (AMD EPYC).", "r²SCAN runs of the wide cell without a guest, in VASP, 2 runs (192 atoms): 706 to 2,440 s each on 32 vCPUs (AMD EPYC).", "r²SCAN relaxation and single point of a guest at one site, in VASP, 5 runs (192 atoms): 1,615 to 2,086 s each on 32 vCPUs (AMD EPYC).", "HSE06 single points on r²SCAN's structures, in VASP, 4 runs (192 atoms): 3,261 to 3,814 s each on 32 vCPUs (AMD EPYC).", "PBEsol search for the perfect crystal's volume, in VASP (2 atoms): 15 s on 16 vCPUs (AMD EPYC).", "PBEsol single points on r²SCAN's structures, in VASP, 4 runs (192 atoms): 306 to 362 s each on 32 vCPUs (AMD EPYC, Intel Xeon)."]}